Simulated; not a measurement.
{"material": "I4/mmm MoSi₂(001) on Pnma GdScO₃(001)", "family": "metals on semiconductors and insulators", "design": {"substrate": "GdScO3", "film": "MoSi2", "fit": 1}, "method": "One abrupt interface between two stoichiometric slabs in vacuum, at 0 K, with the film strained to the substrate. Indices are on the axes of each space group's standard setting. Each crystal was relaxed beforehand in r²SCAN+rVV10 in VASP. The learned potential PET-MAD ranked its faces and endings, and with D3 chose the arrangement, and but for magnetic metals and some other magnets set the film's thinning and inner displacements and each slab's far face, which DFT holds as they are. r²SCAN+rVV10 in our DFT code (PAW, 480 eV, dipole correction) relaxed up to 6 Å on each side of the interface, and the same atoms of each slab alone, for up to three pairs of endings. The values are those of the pair with the highest work of separation less the cost of its two cuts, which is the potential's less what the bare slabs gain in DFT. Band edges are those of the unstrained bulk crystals in HSE06, plus any spin–orbit shift from r²SCAN in VASP, lined up by the atoms' potentials in each slab's middle, and followed to the interface along any field there.", "check_against_measurements": {"summary": "The barriers were compared with published measurements on 249 pairs, whatever face was measured and with a pair's two barriers related by its measured gap, and were 0.45 eV off for electrons and 0.53 for holes (root mean square), with the largest misses on wide gaps. Their differences between two substrates under one metal beat predicting none, though for electrons only narrowly without the gaps of over 5 eV, but those between two metals on one substrate didn't: they were 0.44 eV off against 0.38, though 70% of those measured at 0.2 eV or more had the right sign. The works were compared with those of 62 pairs, mostly from liquid drops on ceramics or glass and then raised by 28% (the median by which the solid metals' calculated surface energies exceed their liquids' measured surface tensions), and were 0.76 J/m² too high on average, most of all on nitrides, SiC and diamond, and their differences were worse than predicting none (1.04 against 0.54 J/m²). The dipole is unchecked. Where two metals' barriers were calculated to differ by 0.65 eV or more, the measured difference was typically a third of that, so a ranking of metals is the calculation's, and may not hold in real contacts. The 25 electron barriers that were calculated at 0.6 eV or less, with 1.5 eV or more for holes, were 0.5 eV too low on average. About a fifth of the library was added after this comparison: most of its magnets, ordered alloys and semimetals, every crystal of over 24 atoms, and those with Pr, Nd or a noble gas. Eleven electron barriers with those metals, seven of them Cr's, were then 0.77 eV off, or 0.43 without Cr on BN, which was 2.2 eV too low. Three more were stopped unfinished.", "properties": {"electron barrier": {"bar": "missed, with an error in a change of substrate of 0.63 eV, against a bar of 0.40 and 1.31 for predicting no change", "least_change_taken_as_resolved": "0.65 eV"}, "hole barrier": {"bar": "missed, with an error in a change of substrate of 0.80 eV, against a bar of 0.40 and 1.71 for predicting no change", "least_change_taken_as_resolved": "0.8 eV"}}, "failed": {"a barrier's change between two metals on one substrate": "an error of 0.44 eV, against a bar of 0.40 and 0.38 for predicting no change", "work of separation": "an error in a change of 1.04 J/m², against a bar of 0.45 and 0.54 for predicting no change"}}, "known_limit": "Against measurements of liquid metals on crystals with a gap, this method's works of separation did worse than predicting no change. They are those of ideal, clean faces, and can be many times the measured ones, above all on diamond, SiC and nitrides. Where our DFT code holds a lanthanide's 4f shell in the core, it uses pslibrary's PAW files with an added f projector. That projector was set by agreement with VASP, so a repeat in VASP isn't wholly independent.", "warnings": ["The 4f electrons of Gd are held in the core, as for a trivalent atom, by pslibrary's PAW files with an added f projector that was set by agreement with VASP.", "Nothing tests how far the two crystals would react in time, or whether this interface could be grown. Other faces, endings or oxygen contents can give very different values."], "caution": "Some of these results are doubtful; see the notes after them.", "substrate": {"formula": "GdScO3", "space_group": "Pnma", "lattice_lengths_A": [5.74, 7.91, 5.451], "face": "(001)", "cells_in_the_ending": 1, "outer_planes_before_relaxing": "O₂, O at 0.4 Å, Gd₂Sc₂ at 1.0 Å, O at 1.7 Å", "on_the_relaxed_bare_face": "each element's outermost atom lies at a depth of 0.0 Å for O, 0.6 Å for Gd and 0.8 Å for Sc", "hse06_gap_eV": 6.28, "r2scan_rvv10_gap_without_spin_orbit_coupling_eV": 5.03, "spin_orbit_coupling_included": true, "bare_ionisation_energy_eV": 6.65, "bare_electron_affinity_eV": 0.36}, "film": {"formula": "MoSi2", "space_group": "I4/mmm", "lattice_lengths_A": [3.198, 3.198, 7.817], "face": "(001)", "cells_in_the_ending": 1, "outer_planes_before_relaxing": "Si, Mo at 1.3 Å, Si at 2.6 Å", "on_the_relaxed_bare_face": "each element's outermost atom lies at a depth of 0.0 Å for Si and 1.2 Å for Mo", "note": "The lattice lengths are the unstrained crystal's, and the bare levels the strained film's.", "bare_work_function_eV": 4.62}, "fit": "9 cells of MoSi₂(001) on 2 of GdScO₃(001), with [1-30] along [110], in 90.8 Å² and 221 atoms; the film is strained by +2.1% and −3.4% in the plane and +0.7% along its normal", "values": {"electron_barrier_eV": 2.41, "hole_barrier_eV": 3.87, "work_of_separation_J_per_m2": 2.3, "shortest_distance_across_A": 1.69, "interface_dipole_eV": 1.84}, "standard_errors": {}, "definitions": {"electron_barrier_eV": "The substrate's conduction edge less the Fermi level.", "hole_barrier_eV": "The Fermi level less the substrate's valence edge.", "work_of_separation_J_per_m2": "The energy to part the interface into two relaxed slabs, with the film still strained.", "shortest_distance_across_A": "The shortest distance between an atom of the substrate and one of the film.", "interface_dipole_eV": "How far joining raises the film's levels against the substrate's, from where a common vacuum level puts them."}, "search": ["the learned potential PET-MAD, with D3's dispersion, relaxed 32 placings, and has a work of separation of 2.28 J/m² for this one", "GdScO₃ ends, before relaxing and in one cell of its face, in O₂, O at 0.4 Å, Gd₂Sc₂ at 1.0 Å, O at 1.7 Å", "MoSi₂ ends, before relaxing and in one cell of its face, in Si, Mo at 1.3 Å, Si at 2.6 Å", "the potential has no spin, and was given Y in place of Gd"], "other_endings": [], "bonding": "shortest distance across 1.69 Å (Si–O, the film's atom first); contacts within 1.17 times their covalent radii and 0.7 Å of both atoms' shortest: Si–O 6.6 per nm² at 1.69–1.72 Å, Si–Sc 4.4 per nm² at 2.84–3.18 Å, Si–Gd 4.4 per nm² at 2.92–3.53 Å, Mo–Gd 2.2 per nm² at 3.70–3.89 Å", "structure": {"cell_A": [[5.74, 7.91, 0.0], [-5.74, 7.91, 0.0], [0.0, 0.0, 43.2]], "symbols": "O O O Gd Sc Sc Gd O O O O O O Gd Sc Sc Gd O O O O O O Gd Sc Sc Gd O O O O O O Gd Sc Sc Gd O O O O O O Gd Sc Sc Gd O O O O O O Gd Sc Sc Gd O O O O O O Gd Sc Sc Gd O O O O O O Gd Sc Sc Gd O O O O O O Gd Sc Sc Gd O O O O O O Gd Sc Sc Gd O O O O O O Gd Sc Sc Gd O O O O O O Gd Sc Sc Gd O O O O O O Gd Sc Sc Gd O O O O O O Gd Sc Sc Gd O O O Si Mo Si Si Mo Si Si Mo Si Si Mo Si Si Mo Si Si Mo Si Si Mo Si Si Mo Si Si Mo Si Si Mo Si Si Mo Si Si Mo Si Si Mo Si Si Mo Si Si Mo Si Si Mo Si Si Mo Si Si Mo Si Si Mo Si Si Mo Si Si Mo Si Si Mo Si Si Mo Si Si Mo Si Si Mo Si Si Mo Si Si Mo Si", "substrate_atoms": 140, "positions_from_the_learned_potential_A": [[2.09, 3.77, 6.7], [-3.65, 8.1, 6.71], [0.33, 5.93, 6.96], [-2.65, 9.89, 7.44], [-5.51, 7.87, 7.49], [0.22, 4.0, 7.48], [2.61, 5.93, 7.48], [-0.37, 9.89, 7.76], [-1.66, 12.41, 8.55], [4.08, 7.36, 8.55], [1.09, 4.39, 9.24], [1.09, 7.46, 9.24], [-3.21, 9.89, 9.51], [-0.37, 13.84, 10.02], [-2.83, 7.89, 10.18], [-2.83, 11.88, 10.18], [0.37, 1.98, 10.29], [3.21, 5.93, 10.88], [-1.12, 11.29, 11.22], [-1.12, 8.49, 11.22], [1.76, 3.44, 11.84], [-3.98, 8.42, 11.84], [0.3, 5.93, 12.2], [-2.51, 9.89, 12.78], [0.0, 0.0, 12.88], [0.0, 3.95, 12.88], [2.51, 5.93, 12.98], [-0.3, 9.89, 13.56], [-1.76, 12.38, 13.92], [3.98, 7.4, 13.92], [1.11, 4.47, 14.56], [1.11, 7.4, 14.56], [-3.17, 9.89, 14.92], [-0.36, 13.84, 15.5], [-2.87, 7.91, 15.6], [2.87, 3.95, 15.6], [0.36, 1.98, 15.7], [3.17, 5.93, 16.28], [-1.11, 11.35, 16.64], [-1.11, 8.42, 16.64], [1.76, 3.44, 17.29], [-3.98, 8.42, 17.29], [0.3, 5.93, 17.65], [-2.51, 9.89, 18.23], [0.0, 0.0, 18.33], [0.0, 3.95, 18.33], [2.51, 5.93, 18.43], [-0.3, 9.89, 19.01], [-1.76, 12.38, 19.37], [3.98, 7.4, 19.37], [1.11, 4.43, 20.03], [1.14, 7.29, 19.96], [-3.19, 9.9, 20.39], [-0.38, 13.91, 20.87], [-2.85, 7.93, 21.04], [2.85, 3.95, 21.0], [0.31, 1.96, 21.11], [3.16, 5.9, 21.76], [-1.15, 11.34, 22.2], [-1.17, 8.5, 22.19], [1.66, 3.5, 22.77], [-4.0, 8.52, 22.82], [0.13, 5.89, 23.07], [-2.49, 10.04, 23.67], [-5.65, 7.84, 23.69], [-0.27, 3.8, 23.91], [2.31, 5.54, 23.74], [0.29, 9.98, 24.52], [-1.67, 12.38, 24.58], [2.19, 7.58, 24.61], [2.09, 11.67, 6.7], [2.09, 8.1, 6.71], [0.33, 13.84, 6.96], [3.09, 9.89, 7.44], [0.23, 7.87, 7.49], [0.22, 11.91, 7.48], [-3.13, 5.93, 7.48], [-0.37, 1.98, 7.76], [-1.66, 4.5, 8.55], [-1.66, 7.36, 8.55], [1.09, 12.3, 9.24], [-4.65, 7.46, 9.24], [2.53, 9.89, 9.51], [-0.37, 5.93, 10.02], [2.91, 7.89, 10.18], [-2.83, 3.97, 10.18], [0.37, 9.89, 10.29], [-2.53, 5.93, 10.88], [-1.12, 3.38, 11.22], [4.62, 8.49, 11.22], [1.76, 11.35, 11.84], [1.76, 8.42, 11.84], [0.3, 13.84, 12.2], [3.23, 9.89, 12.78], [0.0, 7.91, 12.88], [0.0, 11.86, 12.88], [-3.23, 5.93, 12.98], [-0.3, 1.98, 13.56], [-1.76, 4.47, 13.92], [-1.76, 7.4, 13.92], [1.11, 12.38, 14.56], [-4.63, 7.4, 14.56], [2.57, 9.89, 14.92], [-0.36, 5.93, 15.5], [2.87, 7.91, 15.6], [-2.87, 3.95, 15.6], [0.36, 9.89, 15.7], [-2.57, 5.93, 16.28], [-1.11, 3.44, 16.64], [4.63, 8.42, 16.64], [1.76, 11.35, 17.29], [1.76, 8.42, 17.29], [0.3, 13.84, 17.65], [3.23, 9.89, 18.23], [0.0, 7.91, 18.33], [0.0, 11.86, 18.33], [-3.23, 5.93, 18.43], [-0.3, 1.98, 19.01], [-1.76, 4.47, 19.37], [-1.76, 7.4, 19.37], [1.12, 12.45, 20.0], [-4.62, 7.44, 20.05], [2.57, 9.88, 20.31], [-0.37, 5.89, 20.87], [2.83, 7.92, 21.02], [2.86, 11.83, 21.04], [0.31, 9.91, 21.13], [-2.51, 5.96, 21.72], [-1.12, 3.37, 22.11], [4.69, 8.24, 22.05], [1.62, 11.24, 22.55], [1.52, 8.52, 22.45], [0.54, 13.86, 22.96], [2.69, 9.78, 23.87], [0.08, 7.85, 23.79], [0.14, 12.03, 23.67], [-2.9, 6.19, 23.85], [-0.83, 1.66, 24.52], [-2.41, 4.07, 24.53], [-1.9, 8.06, 24.62], [1.71, 3.07, 36.5], [-0.53, 3.51, 35.24], [1.71, 3.07, 33.99], [-1.8, 10.54, 32.68], [1.7, 3.07, 31.4], [-0.52, 3.51, 30.11], [1.71, 3.07, 28.78], [-0.5, 3.54, 27.57], [1.66, 3.12, 26.16], [-1.48, 12.74, 36.5], [2.03, 5.27, 35.24], [-1.48, 12.74, 33.99], [0.75, 12.3, 32.68], [-1.48, 12.74, 31.4], [2.02, 5.26, 30.1], [-1.47, 12.74, 28.8], [2.03, 5.28, 27.53], [-1.53, 12.66, 26.27], [-4.67, 6.59, 36.5], [4.58, 7.03, 35.24], [-4.67, 6.59, 33.99], [-2.44, 6.15, 32.68], [-4.67, 6.59, 31.4], [4.58, 7.03, 30.09], [-4.68, 6.58, 28.75], [4.58, 7.04, 27.48], [-4.69, 6.58, 26.14], [-2.12, 8.34, 36.5], [-4.35, 8.78, 35.24], [-2.12, 8.35, 33.99], [0.11, 7.9, 32.68], [-2.12, 8.35, 31.4], [-4.36, 8.78, 30.09], [-2.13, 8.33, 28.83], [-4.35, 8.78, 27.5], [-2.05, 8.26, 26.32], [0.43, 10.1, 36.5], [-1.8, 10.54, 35.24], [0.43, 10.1, 33.99], [2.66, 9.66, 32.68], [0.43, 10.1, 31.4], [-1.81, 10.54, 30.1], [0.43, 10.11, 28.81], [-1.83, 10.51, 27.54], [0.35, 10.05, 26.24], [-2.76, 3.95, 36.5], [0.75, 12.3, 35.24], [-2.76, 3.95, 33.99], [-0.53, 3.51, 32.68], [-2.76, 3.95, 31.4], [0.74, 12.3, 30.09], [-2.77, 3.95, 28.81], [0.74, 12.28, 27.47], [-2.65, 3.99, 26.25], [-0.21, 5.71, 36.5], [-2.44, 6.15, 35.24], [-0.21, 5.71, 33.99], [2.02, 5.27, 32.68], [-0.21, 5.71, 31.4], [-2.45, 6.14, 30.11], [-0.2, 5.71, 28.8], [-2.45, 6.14, 27.55], [-0.2, 5.7, 26.2], [2.35, 7.47, 36.5], [0.11, 7.91, 35.24], [2.34, 7.47, 33.99], [4.57, 7.03, 32.68], [2.34, 7.47, 31.4], [0.11, 7.9, 30.11], [2.36, 7.48, 28.82], [0.12, 7.89, 27.57], [2.33, 7.5, 26.3], [-0.84, 1.31, 36.5], [2.66, 9.66, 35.24], [-0.84, 1.31, 33.99], [-4.36, 8.78, 32.68], [-0.85, 1.31, 31.4], [2.66, 9.67, 30.1], [-0.84, 1.31, 28.8], [2.66, 9.7, 27.49], [-0.83, 1.43, 26.24]], "relaxed_positions_A": [[2.09, 3.77, 6.7], [-3.65, 8.1, 6.71], [0.33, 5.93, 6.96], [-2.65, 9.89, 7.44], [-5.51, 7.87, 7.49], [0.22, 4.0, 7.48], [2.61, 5.93, 7.48], [-0.37, 9.89, 7.76], [-1.66, 12.41, 8.55], [4.08, 7.36, 8.55], [1.09, 4.39, 9.24], [1.09, 7.46, 9.24], [-3.21, 9.89, 9.51], [-0.37, 13.84, 10.02], [-2.83, 7.89, 10.18], [-2.83, 11.88, 10.18], [0.37, 1.98, 10.29], [3.21, 5.93, 10.88], [-1.12, 11.29, 11.22], [-1.12, 8.49, 11.22], [1.76, 3.44, 11.84], [-3.98, 8.42, 11.84], [0.3, 5.93, 12.2], [-2.51, 9.89, 12.78], [0.0, 0.0, 12.88], [0.0, 3.95, 12.88], [2.51, 5.93, 12.98], [-0.3, 9.89, 13.56], [-1.76, 12.38, 13.92], [3.98, 7.4, 13.92], [1.11, 4.47, 14.56], [1.11, 7.4, 14.56], [-3.17, 9.89, 14.92], [-0.36, 13.84, 15.5], [-2.87, 7.91, 15.6], [2.87, 3.95, 15.6], [0.36, 1.98, 15.7], [3.17, 5.93, 16.28], [-1.11, 11.35, 16.64], [-1.11, 8.42, 16.64], [1.76, 3.44, 17.29], [-3.98, 8.42, 17.29], [0.3, 5.93, 17.65], [-2.51, 9.89, 18.23], [0.0, 0.0, 18.33], [0.0, 3.95, 18.33], [2.51, 5.93, 18.43], [-0.3, 9.89, 19.01], [-1.76, 12.38, 19.37], [3.98, 7.4, 19.37], [1.11, 4.44, 20.01], [1.14, 7.33, 19.94], [-3.17, 9.89, 20.4], [-0.37, 13.88, 20.91], [-2.86, 7.93, 21.08], [2.85, 3.93, 21.01], [0.29, 1.99, 21.19], [3.14, 5.9, 21.7], [-1.16, 11.35, 22.23], [-1.16, 8.42, 22.2], [1.64, 3.51, 22.72], [-4.04, 8.54, 22.81], [0.16, 5.88, 23.11], [-2.53, 10.08, 23.76], [-5.66, 7.83, 23.75], [-0.26, 3.86, 24.04], [2.37, 5.59, 23.73], [0.32, 9.98, 24.56], [-1.68, 12.33, 24.63], [2.14, 7.61, 24.67], [2.09, 11.67, 6.7], [2.09, 8.1, 6.71], [0.33, 13.84, 6.96], [3.09, 9.89, 7.44], [0.23, 7.87, 7.49], [0.22, 11.91, 7.48], [-3.13, 5.93, 7.48], [-0.37, 1.98, 7.76], [-1.66, 4.5, 8.55], [-1.66, 7.36, 8.55], [1.09, 12.3, 9.24], [-4.65, 7.46, 9.24], [2.53, 9.89, 9.51], [-0.37, 5.93, 10.02], [2.91, 7.89, 10.18], [-2.83, 3.97, 10.18], [0.37, 9.89, 10.29], [-2.53, 5.93, 10.88], [-1.12, 3.38, 11.22], [4.62, 8.49, 11.22], [1.76, 11.35, 11.84], [1.76, 8.42, 11.84], [0.3, 13.84, 12.2], [3.23, 9.89, 12.78], [0.0, 7.91, 12.88], [0.0, 11.86, 12.88], [-3.23, 5.93, 12.98], [-0.3, 1.98, 13.56], [-1.76, 4.47, 13.92], [-1.76, 7.4, 13.92], [1.11, 12.38, 14.56], [-4.63, 7.4, 14.56], [2.57, 9.89, 14.92], [-0.36, 5.93, 15.5], [2.87, 7.91, 15.6], [-2.87, 3.95, 15.6], [0.36, 9.89, 15.7], [-2.57, 5.93, 16.28], [-1.11, 3.44, 16.64], [4.63, 8.42, 16.64], [1.76, 11.35, 17.29], [1.76, 8.42, 17.29], [0.3, 13.84, 17.65], [3.23, 9.89, 18.23], [0.0, 7.91, 18.33], [0.0, 11.86, 18.33], [-3.23, 5.93, 18.43], [-0.3, 1.98, 19.01], [-1.76, 4.47, 19.37], [-1.76, 7.4, 19.37], [1.12, 12.41, 19.98], [-4.63, 7.44, 20.03], [2.59, 9.88, 20.35], [-0.36, 5.92, 20.93], [2.84, 7.92, 21.03], [2.87, 11.84, 21.08], [0.3, 9.88, 21.16], [-2.56, 5.95, 21.73], [-1.16, 3.39, 22.19], [4.63, 8.25, 22.14], [1.61, 11.25, 22.56], [1.51, 8.46, 22.46], [0.49, 13.85, 23.01], [2.77, 9.76, 23.84], [0.07, 7.85, 23.86], [0.15, 12.0, 23.72], [-2.92, 6.16, 23.94], [-0.77, 1.66, 24.58], [-2.4, 4.02, 24.59], [-1.91, 8.08, 24.68], [1.72, 3.1, 36.6], [-0.52, 3.54, 35.34], [1.72, 3.1, 34.09], [-1.8, 10.57, 32.78], [1.71, 3.1, 31.5], [-0.51, 3.54, 30.19], [1.72, 3.09, 28.84], [-0.49, 3.55, 27.64], [1.62, 3.21, 26.18], [-1.47, 12.76, 36.6], [2.03, 5.3, 35.34], [-1.47, 12.77, 34.09], [0.76, 12.33, 32.78], [-1.48, 12.77, 31.5], [2.03, 5.29, 30.18], [-1.46, 12.76, 28.86], [2.06, 5.31, 27.6], [-1.49, 12.65, 26.3], [-4.66, 6.61, 36.6], [4.59, 7.05, 35.34], [-4.66, 6.61, 34.09], [-2.43, 6.17, 32.78], [-4.66, 6.61, 31.5], [4.59, 7.05, 30.17], [-4.69, 6.62, 28.8], [4.56, 7.07, 27.5], [-4.76, 6.63, 26.16], [-2.11, 8.37, 36.6], [-4.34, 8.81, 35.34], [-2.11, 8.37, 34.09], [0.12, 7.93, 32.78], [-2.11, 8.37, 31.5], [-4.35, 8.81, 30.17], [-2.12, 8.35, 28.91], [-4.34, 8.81, 27.59], [-2.02, 8.24, 26.37], [0.44, 10.13, 36.6], [-1.79, 10.57, 35.34], [0.44, 10.13, 34.09], [2.67, 9.69, 32.78], [0.44, 10.13, 31.5], [-1.8, 10.57, 30.18], [0.44, 10.14, 28.87], [-1.8, 10.51, 27.61], [0.4, 10.07, 26.28], [-2.75, 3.98, 36.6], [0.76, 12.33, 35.34], [-2.75, 3.98, 34.09], [-0.52, 3.54, 32.78], [-2.75, 3.98, 31.5], [0.76, 12.34, 30.17], [-2.75, 3.96, 28.88], [0.75, 12.33, 27.48], [-2.58, 3.99, 26.29], [-0.2, 5.73, 36.6], [-2.43, 6.17, 35.34], [-0.2, 5.73, 34.09], [2.03, 5.29, 32.78], [-0.2, 5.74, 31.5], [-2.44, 6.17, 30.19], [-0.2, 5.74, 28.86], [-2.46, 6.15, 27.64], [-0.27, 5.75, 26.23], [2.35, 7.49, 36.6], [0.12, 7.93, 35.34], [2.35, 7.49, 34.09], [4.58, 7.05, 32.78], [2.35, 7.49, 31.5], [0.12, 7.93, 30.19], [2.36, 7.51, 28.89], [0.13, 7.93, 27.65], [2.27, 7.56, 26.35], [-0.83, 1.34, 36.6], [2.67, 9.69, 35.34], [-0.84, 1.34, 34.09], [-4.35, 8.81, 32.78], [-0.84, 1.34, 31.5], [2.67, 9.69, 30.18], [-0.84, 1.34, 28.87], [2.66, 9.73, 27.54], [-0.85, 1.47, 26.29]], "largest_force_eV_per_A": 0.069}, "notes_on_the_results": {"warnings": ["The joined cell has rearranged, moving an atom of O in GdScO₃ by 1.9 Å, and another search could end elsewhere."]}, "run_times": ["structure search with the learned potential PET-MAD and D3 (221 atoms): 580 s on 16 vCPUs (AMD EPYC).", "r²SCAN+rVV10 potentials and edges of a bulk crystal in our DFT code (20 atoms): 10 s on 16 vCPUs (AMD EPYC).", "HSE06 band edges of a bulk crystal in our DFT code (20 atoms): 62 s on 60 vCPUs (AMD EPYC).", "r²SCAN+rVV10 relaxation of a slab in our DFT code, 3 runs (140 to 221 atoms): 555 to 6,764 s each on 16 vCPUs (Intel Xeon).", "r²SCAN+rVV10 single point of a slab in our DFT code (221 atoms): 1,622 s on 60 vCPUs (AMD EPYC).", "r²SCAN+rVV10 single point of a slab in our DFT code (140 atoms): 900 s on 16 vCPUs (Intel Xeon).", "r²SCAN+rVV10 relaxation of a slab in our DFT code (81 atoms): 71 s on 16 vCPUs (Intel Xeon).", "r²SCAN+rVV10 single point of a slab in our DFT code (81 atoms): 55 s on 16 vCPUs (Intel Xeon)."]}